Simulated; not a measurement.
{"formula": "YSc3(BO3)4", "space_group": "P-1", "property": "lattice thermal conductivity", "of": {"temperature_K": 300}, "method": {"name": "the phonons' Boltzmann equation with three-phonon, four-phonon and isotope scattering, and wave-like tunnelling between branches, on forces from r²SCAN", "program": "The DFT code, phono3py 4.13 and FourPhonon 1.3, with our own scripts for the force constants", "known_error": "In our test of r²SCAN near 300 K on 44 crystals that are bonded in three dimensions, it lay typically 13% above single crystals' measured values and 50% above polycrystals', and one in ten was off by a factor of 2."}, "notes": ["Y and Sc are ordered here on sites with like surroundings, over which a real sample may mix them at random. The conductivity is the ordered model's. Scattering by disorder is left out, so the disordered alloy's may be several times lower, above all where it mixes unlike masses.", "The conductivity is a mean over directions, for the perfect lattice as it is at 0 K, whether or not that survives to this temperature.", "The force constants were fitted to the forces in 142 randomly displaced supercells, with Born charges found by perturbation theory with r²SCAN.", "The strongest bonds set the cubic forces' share, which says little of a loosely held atom.", "The carriers' medians are weighted by the heat that each mode carries, and that of the free path needn't be the product of the other two. These medians follow whichever modes still carry the heat, so more scattering can raise them.", "Branches are counted from the lowest at each wavevector.", "The phonons' mesh has 315 wavevectors, and a listed mode's share of the heat is that of all its equivalent wavevectors together. The modes nearest Γ also stand for the longer waves that the mesh misses, so their shares, and those of the lowest frequencies, depend on the mesh.", "Tunnelling between branches is in the conductivity, and is left out of the shares of the heat and of the medians.", "An element's sites are numbered in the order in which the structure lists them.", "Wavevectors q are in the reciprocal axes of the conventional cell.", "The remaining notes are on the crystal's structure and ground state.", "The gap in r²SCAN is typically 20 to 30% too narrow, by our tests."], "values": {"conductivity_W_per_m_K": 7.4, "conductivity_by_axis_W_per_m_K": {"a": 7.6, "b": 7.3, "c": 7.0}, "principal_conductivities_W_per_m_K": [6.6, 7.7, 8.1], "isotopically_pure_conductivity_W_per_m_K": 7.5, "conductivity_in_100_nm_grains_W_per_m_K": 5.5, "conductivity_by_axis_within_one_100_nm_grain_W_per_m_K": {"a": 5.9, "b": 5.1, "c": 5.2}, "frequency_below_which_heat_is_carried_in_100_nm_grains_cm-1": {"50%": 121, "90%": 267}, "percent_of_heat_by_the_lowest_three_branches_in_100_nm_grains": 49, "lattice_thermal_diffusivity_mm2_per_s": 3.0, "isochoric_heat_capacity_MJ_per_m3_K": 2.51, "heat_carriers": {"median_free_path_nm": 24, "median_speed_km_per_s": 3.8, "median_lifetime_ps": 5.8, "percent_of_heat_capacity_that_carries_half_the_heat": 1.2}, "frequency_below_which_heat_is_carried_cm-1": {"50%": 93, "90%": 241}, "percent_of_heat_by_frequency_cm-1": {"0 to 50": 14, "50 to 100": 39, "100 to 150": 19, "150 to 200": 11, "200 to 250": 8, "250 to 300": 4, "300 to 350": 1, "over 350": 4}, "percent_of_heat_by_branch": {"1": 21, "2": 23, "3": 16, "4": 5, "5": 5, "6": 5, "7 to 60": 24}, "modes_that_carry_the_most_heat": [{"branch": 2, "at": "q = (0, 1/7, 0)", "equivalent_wavevectors": 2, "frequency_cm-1": 35, "speed_km_per_s": 4.2, "lifetime_ps": 57, "percent_of_heat": 3.4}, {"branch": 3, "at": "q = (1/9, 0, 0)", "equivalent_wavevectors": 2, "frequency_cm-1": 72, "speed_km_per_s": 8.9, "lifetime_ps": 12, "percent_of_heat": 2.8}, {"branch": 3, "at": "q = (0, 0, 1/5)", "equivalent_wavevectors": 2, "frequency_cm-1": 75, "speed_km_per_s": 8.1, "lifetime_ps": 12, "percent_of_heat": 2.8}, {"branch": 3, "at": "q = (0, 1/7, −1/5)", "equivalent_wavevectors": 2, "frequency_cm-1": 78, "speed_km_per_s": 7.0, "lifetime_ps": 16, "percent_of_heat": 2.7}, {"branch": 3, "at": "q = (0, 1/7, 0)", "equivalent_wavevectors": 2, "frequency_cm-1": 73, "speed_km_per_s": 8.3, "lifetime_ps": 11, "percent_of_heat": 2.4}, {"branch": 1, "at": "q = (1/9, 0, 0)", "equivalent_wavevectors": 2, "frequency_cm-1": 30, "speed_km_per_s": 3.9, "lifetime_ps": 38, "percent_of_heat": 1.8}, {"branch": 2, "at": "q = (0, 0, 1/5)", "equivalent_wavevectors": 2, "frequency_cm-1": 50, "speed_km_per_s": 5.3, "lifetime_ps": 16, "percent_of_heat": 1.6}, {"branch": 1, "at": "q = (0, 1/7, 0)", "equivalent_wavevectors": 2, "frequency_cm-1": 32, "speed_km_per_s": 3.8, "lifetime_ps": 32, "percent_of_heat": 1.6}], "heat_capacity_weighted_anharmonic_linewidth_percent_of_frequency": 1.6, "cubic_forces_at_classical_thermal_displacements_percent_of_harmonic": 13, "four_phonon_percent_of_heat_carrying_phonons_scattering": 5, "tunnelling_percent_of_conductivity": 7}, "structure": {"cell": {"a": 4.812, "b": 5.901, "c": 7.639, "alpha": 105.11, "beta": 90.13, "gamma": 90.04}, "sites": [["Y", "1a", 0, 0, 0], ["Sc", "1b", 0, 0, 0.5], ["Sc", "1e", 0.5, 0.5, 0], ["Sc", "1h", 0.5, 0.5, 0.5], ["B", "2i", 0.0025, 0.4933, 0.7461], ["B", "2i", 0.4973, 0.9966, 0.2588], ["O", "2i", 0.1436, 0.3534, 0.6007], ["O", "2i", 0.1512, 0.6267, 0.8909], ["O", "2i", 0.2124, 0.997, 0.2637], ["O", "2i", 0.2847, 0.4955, 0.2509], ["O", "2i", 0.3513, 0.8536, 0.6061], ["O", "2i", 0.3721, 0.1506, 0.8874]], "relaxed_in": "r²SCAN", "starting_structure": "a guess, made by putting other elements into another crystal's structure, and relaxing or resizing it with learned potentials"}, "ground_state": {"method": "r²SCAN", "program": "dft", "energy_above_hull_meV_per_atom": 14, "magnetic_order": "none"}, "notes_on_the_results": {"notes": ["The direction of the lowest principal value lies 33° from c.", "The conductivity would be 5% higher without four-phonon scattering, and unchanged in the relaxation-time approximation.", "Our own correction for the longest sound waves, which phono3py's mesh samples poorly, gives 15% of the conductivity.", "The grains' walls are taken to scatter every phonon. The conductivity in grains includes 0.52 W/(m K) of tunnelling, which was calculated again with the walls' scattering added to the modes' widths. The values by axis within one grain include tunnelling.", "Tunnelling isn't calculated again for the mean values without four-phonon scattering and with one isotope of each element, but is held at 0.51 W/(m K).", "By the fitted force constants, the lowest optical mode at Γ is 77 cm⁻¹, with 39% of its kinetic energy on Y, 30% on Sc (14% on Sc2) and 29% on O; and the lowest mode of the waves that double the cell, at q = (1/2, 1/2, 0), is 65 cm⁻¹, with 55% of its kinetic energy on Y, 22% on O and 20% on Sc. A mode can be low because its atoms are heavy, so these shares needn't show which atom is held most loosely.", "A separate calculation of its harmonic spectrum, by frozen waves, found no imaginary mode at its own wavevectors."]}, "run_times": {"this_property": ["Drawing of randomly displaced supercells: 4 s on 4 vCPUs (AMD EPYC).", "r²SCAN single point, 122 runs: from 4 s (80 atoms, 4 k-points) to 20 s (100 atoms, 2×2×2 k-mesh) on 16 vCPUs, summing to 22 min.", "r²SCAN single point, 24 runs: from 14 s to 21 s (both of those: 60 atoms, 6 k-points) on 4 vCPUs (AMD EPYC), summing to 7.5 min.", "r²SCAN DFPT permittivity and Born charges with their ground state (20 atoms, 48 k-points, further k-points of its own for the field's response): 17 s on 16 vCPUs (AMD EPYC).", "phono3py and FourPhonon, phonon Boltzmann transport with three-phonon scattering and randomly sampled four-phonon processes, after a fit of force constants to given forces (20 atoms, 315 three-phonon q-points): 18 min on 16 vCPUs (AMD EPYC).", "Together these used 11 vCPU-hours."]}}